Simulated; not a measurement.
{"series": "Wet etching by HF₂⁻, with 3 further water molecules: MF₃–OSi(OH)₃", "what_changes": "the element M", "about": "These values are gathered from the members' own records, and the series may have further members that aren't given here. A pair of members is compared in the methods that have both. The methods disagree on it if two put it in opposite orders, each by more than any stated margin, and it's otherwise too close to tell if one is within that margin. Signs are counted likewise. A percentage is null where the mean size is within the margin. Agreement between methods doesn't show that they're right.", "quantities": [{"quantity": "the free-energy barrier at 25 °C, in kJ/mol, as the largest rise from the separate reactants, their complex or an intermediate", "methods_and_checks": ["Each cluster is a free molecule, whose name gives the bond that breaks after a dash, or as atoms 1 and 2 of its SMILES, and one step's rate isn't a film's etch rate. The functionals' values are def2-TZVPD single points by PySCF 2.15.1, in SMD water unless another continuum is named, on B3LYP-D4's structures, which a learned potential proposed, and with B3LYP-D4's vibrations. Any CCSD(T) is Psi4 1.11's DLPNO, with MP2's correction to the basis limit and ωB97M-V's solvation. The separate reactants are the cluster alone, and the etchant with its waters, each at 1 mol/L but for water, which is pure. Every method's barrier is along the path whose top is the lowest found by ωB97M-V, though it may start from a minimum beside that path, and every method's highest free energy is on that same path, which needn't be the lowest by the other methods. These calculations missed their check against measurements. ωB97M-V's barriers are 13 kJ/mol (17%) off on average for molecules in water, and order 49 of 53 clearly different pairs rightly, but its differences are about as far off as the measured ones are large. Against films' etch rates it's 27 kJ/mol (30%) off for Si, Ge and their compounds, and 44 (54%) too low for metals' oxides. It orders only 24 of 35 clear pairs of films rightly, and wrongly makes nitride faster than silica in dilute HF, and Ge slower than Si in H₂O₂.", {"for": ["SnF₃–OSi(OH)₃", "TiF₃–OSi(OH)₃", "ZrF₃–OSi(OH)₃", "HfF₃–OSi(OH)₃"], "about": "A metal starts with at most four neighbours here, fewer than it has in many solids, and so may react far more easily than its film. Its levels include its uptake of water, which is taken to be fast, so they aren't like for like with a nonmetal's. It can take up only the case's own few waters, which it shares with any second metal, so it may still have too few."}], "members": [{"member": "SiF₃–OSi(OH)₃", "note": "Associative. Its record lists a doubt.", "ωB97M-V": 23.6, "PBE0-D3(BJ)": 33.5, "r²SCAN-D4": 28.2, "LC-ωPBE-D3(BJ)": 30.2, "CCSD(T)": 27.4, "ωB97M-V in C-PCM": 24.0}, {"member": "GeF₃–OSi(OH)₃", "note": "Associative.", "ωB97M-V": 36.9, "PBE0-D3(BJ)": 33.5, "r²SCAN-D4": 40.0, "LC-ωPBE-D3(BJ)": 36.5, "ωB97M-V in C-PCM": 34.2}, {"member": "SnF₃–OSi(OH)₃", "note": "Binding first.", "ωB97M-V": 52.1, "PBE0-D3(BJ)": 61.6, "r²SCAN-D4": 54.8, "LC-ωPBE-D3(BJ)": 58.4, "ωB97M-V in C-PCM": 58.1}, {"member": "TiF₃–OSi(OH)₃", "note": "Binding first.", "ωB97M-V": 36.0, "PBE0-D3(BJ)": 32.4, "r²SCAN-D4": 32.5, "LC-ωPBE-D3(BJ)": 34.1, "ωB97M-V in C-PCM": 40.7}, {"member": "ZrF₃–OSi(OH)₃", "note": "Binding first.", "ωB97M-V": 35.2, "PBE0-D3(BJ)": 45.3, "LC-ωPBE-D3(BJ)": 42.8, "ωB97M-V in C-PCM": 38.3}, {"member": "HfF₃–OSi(OH)₃", "note": "Binding first.", "ωB97M-V": 37.7, "PBE0-D3(BJ)": 47.4, "r²SCAN-D4": 40.3, "LC-ωPBE-D3(BJ)": 44.6, "ωB97M-V in C-PCM": 40.4}]}, {"quantity": "the path's highest free energy above the separate reactants at 25 °C, in kJ/mol", "methods_and_checks": ["Each cluster is a free molecule, whose name gives the bond that breaks after a dash, or as atoms 1 and 2 of its SMILES, and one step's rate isn't a film's etch rate. The functionals' values are def2-TZVPD single points by PySCF 2.15.1, in SMD water unless another continuum is named, on B3LYP-D4's structures, which a learned potential proposed, and with B3LYP-D4's vibrations. Any CCSD(T) is Psi4 1.11's DLPNO, with MP2's correction to the basis limit and ωB97M-V's solvation. The separate reactants are the cluster alone, and the etchant with its waters, each at 1 mol/L but for water, which is pure. Every method's barrier is along the path whose top is the lowest found by ωB97M-V, though it may start from a minimum beside that path, and every method's highest free energy is on that same path, which needn't be the lowest by the other methods. These calculations missed their check against measurements. ωB97M-V's barriers are 13 kJ/mol (17%) off on average for molecules in water, and order 49 of 53 clearly different pairs rightly, but its differences are about as far off as the measured ones are large. Against films' etch rates it's 27 kJ/mol (30%) off for Si, Ge and their compounds, and 44 (54%) too low for metals' oxides. It orders only 24 of 35 clear pairs of films rightly, and wrongly makes nitride faster than silica in dilute HF, and Ge slower than Si in H₂O₂.", {"for": ["SnF₃–OSi(OH)₃", "TiF₃–OSi(OH)₃", "ZrF₃–OSi(OH)₃", "HfF₃–OSi(OH)₃"], "about": "A metal starts with at most four neighbours here, fewer than it has in many solids, and so may react far more easily than its film. Its levels include its uptake of water, which is taken to be fast, so they aren't like for like with a nonmetal's. It can take up only the case's own few waters, which it shares with any second metal, so it may still have too few."}], "members": [{"member": "SiF₃–OSi(OH)₃", "ωB97M-V": 16.5, "PBE0-D3(BJ)": 17.1, "r²SCAN-D4": 6.7, "LC-ωPBE-D3(BJ)": 25.2, "CCSD(T)": 26.6, "ωB97M-V in C-PCM": 10.7}, {"member": "GeF₃–OSi(OH)₃", "ωB97M-V": 17.1, "PBE0-D3(BJ)": 10.8, "r²SCAN-D4": 3.4, "LC-ωPBE-D3(BJ)": 20.0, "ωB97M-V in C-PCM": 11.2}, {"member": "SnF₃–OSi(OH)₃", "ωB97M-V": -79.4, "PBE0-D3(BJ)": -62.2, "r²SCAN-D4": -89.1, "LC-ωPBE-D3(BJ)": -64.6, "ωB97M-V in C-PCM": -98.6}, {"member": "TiF₃–OSi(OH)₃", "ωB97M-V": -12.2, "PBE0-D3(BJ)": -9.5, "r²SCAN-D4": -27.3, "LC-ωPBE-D3(BJ)": -0.9, "ωB97M-V in C-PCM": -30.2}, {"member": "ZrF₃–OSi(OH)₃", "ωB97M-V": -46.5, "PBE0-D3(BJ)": -31.7, "r²SCAN-D4": -53.9, "LC-ωPBE-D3(BJ)": -33.6, "ωB97M-V in C-PCM": -93.2}, {"member": "HfF₃–OSi(OH)₃", "ωB97M-V": -53.5, "PBE0-D3(BJ)": -38.9, "r²SCAN-D4": -58.7, "LC-ωPBE-D3(BJ)": -41.7, "ωB97M-V in C-PCM": -103.9}], "agreement": {"margin": 4.0, "all methods": {"on_each_member's_sign": {"agree": 4, "disagree": 0, "too_close_to_tell": 2}, "on_each_pair's_order": {"agree": 13, "disagree": 1, "too_close_to_tell": 1}}, "PBE0-D3(BJ) against ωB97M-V": {"on_each_member's_sign": {"agree": 6, "disagree": 0}, "on_each_pair's_order": {"agree": 14, "disagree": 0, "too_close_to_tell": 1}, "mean_difference": 7.27, "mean_absolute_difference_as_percent_of_the_mean_size": 25.0, "mean_absolute_difference_in_changes_between_members_as_percent_of_their_mean_size": 23.7}, "r²SCAN-D4 against ωB97M-V": {"on_each_member's_sign": {"agree": 5, "disagree": 0, "too_close_to_tell": 1}, "on_each_pair's_order": {"agree": 14, "disagree": 0, "too_close_to_tell": 1}, "mean_difference": -10.1, "mean_absolute_difference_as_percent_of_the_mean_size": 27.0, "mean_absolute_difference_in_changes_between_members_as_percent_of_their_mean_size": 9.4}, "LC-ωPBE-D3(BJ) against ωB97M-V": {"on_each_member's_sign": {"agree": 5, "disagree": 0, "too_close_to_tell": 1}, "on_each_pair's_order": {"agree": 14, "disagree": 0, "too_close_to_tell": 1}, "mean_difference": 10.4, "mean_absolute_difference_as_percent_of_the_mean_size": 27.7, "mean_absolute_difference_in_changes_between_members_as_percent_of_their_mean_size": 10.0}, "ωB97M-V in C-PCM against ωB97M-V": {"on_each_member's_sign": {"agree": 6, "disagree": 0}, "on_each_pair's_order": {"agree": 13, "disagree": 1, "too_close_to_tell": 1}, "mean_difference": -24.3, "mean_absolute_difference_as_percent_of_the_mean_size": 64.8, "mean_absolute_difference_in_changes_between_members_as_percent_of_their_mean_size": 47.7}}}]}